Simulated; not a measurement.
{"material": "I4/mmm Y₂BiO₂(001) on P2₁/c La₂Si₂O₇(011)", "family": "metals on semiconductors and insulators", "design": {"substrate": "La2Si2O7", "film": "Y2BiO2", "fit": 1}, "method": "One abrupt interface between two stoichiometric slabs in vacuum, at 0 K, with the film strained to the substrate. Indices are on the axes of each space group's standard setting. Each crystal was relaxed beforehand in r²SCAN+rVV10 in VASP. The learned potential PET-MAD ranked its faces and endings, and with D3 chose the arrangement, and but for magnetic metals and some other magnets set the film's thinning and inner displacements and each slab's far face, which DFT holds as they are. r²SCAN+rVV10 in our DFT code (PAW, 480 eV, dipole correction) relaxed up to 6 Å on each side of the interface, and the same atoms of each slab alone, for up to three pairs of endings. The values are those of the pair with the highest work of separation less the cost of its two cuts, which is the potential's less what the bare slabs gain in DFT. Band edges are those of the unstrained bulk crystals in HSE06, plus any spin–orbit shift from r²SCAN in VASP, lined up by the atoms' potentials in each slab's middle, and followed to the interface along any field there.", "check_against_measurements": {"summary": "The barriers were compared with published measurements on 249 pairs, whatever face was measured and with a pair's two barriers related by its measured gap, and were 0.45 eV off for electrons and 0.53 for holes (root mean square), with the largest misses on wide gaps. Their differences between two substrates under one metal beat predicting none, though for electrons only narrowly without the gaps of over 5 eV, but those between two metals on one substrate didn't: they were 0.44 eV off against 0.38, though 70% of those measured at 0.2 eV or more had the right sign. The works were compared with those of 62 pairs, mostly from liquid drops on ceramics or glass and then raised by 28% (the median by which the solid metals' calculated surface energies exceed their liquids' measured surface tensions), and were 0.76 J/m² too high on average, most of all on nitrides, SiC and diamond, and their differences were worse than predicting none (1.04 against 0.54 J/m²). The dipole is unchecked. Where two metals' barriers were calculated to differ by 0.65 eV or more, the measured difference was typically a third of that, so a ranking of metals is the calculation's, and may not hold in real contacts. The 25 electron barriers that were calculated at 0.6 eV or less, with 1.5 eV or more for holes, were 0.5 eV too low on average. About a fifth of the library was added after this comparison: most of its magnets, ordered alloys and semimetals, every crystal of over 24 atoms, and those with Pr, Nd or a noble gas. Eleven electron barriers with those metals, seven of them Cr's, were then 0.77 eV off, or 0.43 without Cr on BN, which was 2.2 eV too low. Three more were stopped unfinished.", "properties": {"electron barrier": {"bar": "missed, with an error in a change of substrate of 0.63 eV, against a bar of 0.40 and 1.31 for predicting no change", "least_change_taken_as_resolved": "0.65 eV"}, "hole barrier": {"bar": "missed, with an error in a change of substrate of 0.80 eV, against a bar of 0.40 and 1.71 for predicting no change", "least_change_taken_as_resolved": "0.8 eV"}}, "failed": {"a barrier's change between two metals on one substrate": "an error of 0.44 eV, against a bar of 0.40 and 0.38 for predicting no change", "work of separation": "an error in a change of 1.04 J/m², against a bar of 0.45 and 0.54 for predicting no change"}}, "warnings": ["Only those faces of La₂Si₂O₇ that have small cells were tried, so it may have one of lower energy.", "Nothing tests how far the two crystals would react in time, or whether this interface could be grown. Other faces, endings or oxygen contents can give very different values."], "caution": "Some of these results are doubtful; see the notes after them.", "substrate": {"formula": "La2Si2O7", "space_group": "P2_1/c", "lattice_lengths_A": [5.424, 8.746, 14.177], "face": "(011)", "cells_in_the_ending": 1, "outer_planes_before_relaxing": "La, La at 0.4 Å, O₂ at 0.9 Å, O₃ at 1.4 Å (the cut goes through a plane of La₂O, and leaves it partly filled, with La)", "on_the_relaxed_bare_face": "each element's outermost atom lies at a depth of 0.0 Å for La, 0.2 Å for O and 1.2 Å for Si", "hse06_gap_eV": 6.95, "r2scan_rvv10_gap_without_spin_orbit_coupling_eV": 5.57, "spin_orbit_coupling_included": true, "bare_ionisation_energy_eV": 5.21, "bare_electron_affinity_eV": -1.74}, "film": {"formula": "Y2BiO2", "space_group": "I4/mmm", "lattice_lengths_A": [3.855, 3.855, 13.401], "face": "(001)", "cells_in_the_ending": 1, "outer_planes_before_relaxing": "Bi, Y at 2.2 Å", "on_the_relaxed_bare_face": "each element's outermost atom lies at a depth of 0.0 Å for Bi, 2.5 Å for Y and 3.6 Å for O", "note": "The lattice lengths are the unstrained crystal's, and the bare levels the strained film's.", "bare_work_function_eV": 4.98}, "fit": "6 cells of Y₂BiO₂(001) on 1 of La₂Si₂O₇(011), with [1-10] along [100], in 85.6 Å² and 192 atoms; the film is strained by −0.5% and −3.5% in the plane and +1.5% along its normal", "values": {"electron_barrier_eV": 5.63, "hole_barrier_eV": 1.32, "work_of_separation_J_per_m2": 0.33, "shortest_distance_across_A": 3.33, "interface_dipole_eV": 1.09}, "standard_errors": {}, "definitions": {"electron_barrier_eV": "The substrate's conduction edge less the Fermi level.", "hole_barrier_eV": "The Fermi level less the substrate's valence edge.", "work_of_separation_J_per_m2": "The energy to part the interface into two relaxed slabs, with the film still strained.", "shortest_distance_across_A": "The shortest distance between an atom of the substrate and one of the film.", "interface_dipole_eV": "How far joining raises the film's levels against the substrate's, from where a common vacuum level puts them."}, "search": ["the learned potential PET-MAD, with D3's dispersion, relaxed 32 placings of 2 pairs of endings, and has a work of separation of 0.64 J/m² for this one", "La₂Si₂O₇ ends, before relaxing and in one cell of its face, in La, La at 0.4 Å, O₂ at 0.9 Å, O₃ at 1.4 Å (the cut goes through a plane of La₂O, and leaves it partly filled, with La)", "Y₂BiO₂ ends, before relaxing and in one cell of its face, in Bi, Y at 2.2 Å"], "other_endings": [], "bonding": "shortest distance across 3.33 Å (Bi–O, the film's atom first); contacts within 1.17 times their covalent radii and 0.7 Å of both atoms' shortest: Bi–La 5.8 per nm² at 3.50–3.99 Å", "structure": {"cell_A": [[5.424, 0.0, 0.0], [-0.094, 15.782, 0.0], [0.0, 0.0, 50.4]], "symbols": "La La O O O O O La O Si O O Si O Si Si O O O La O O O O La O O O Si Si O Si O O Si O La O O O O O La La La La O O O O O La O Si O O Si O Si Si O O O La O O O O La O O O Si Si O Si O O Si O La O O O O O La La La La O O O O O La O Si O O Si O Si Si O O O La O O O O La O O O Si Si O Si O O Si O La O O O O O La La Y O O Y Bi Y O O Y Bi Y O O Y Bi Y O O Y Bi Y O O Y Bi Y O O Y Bi Y O O Y Bi Y O O Y Bi Y O O Y Bi Y O O Y Bi Y O O Y Bi Y O O Y Bi", "substrate_atoms": 132, "positions_from_the_learned_potential_A": [[4.16, 8.81, 7.55], [4.36, 2.79, 7.76], [2.6, 10.46, 7.77], [-0.06, 10.71, 8.13], [1.25, 2.45, 7.98], [4.0, 0.8, 8.37], [0.51, 7.66, 8.21], [3.93, 12.67, 8.76], [2.92, 4.25, 8.96], [1.4, 10.67, 8.86], [3.04, 7.55, 9.07], [0.16, 4.46, 9.03], [1.49, 3.54, 9.16], [5.3, 14.54, 9.43], [1.48, 7.85, 9.5], [4.06, 15.57, 9.62], [1.75, 12.05, 9.59], [2.79, 14.56, 9.75], [1.4, 9.43, 9.93], [4.2, 5.78, 10.4], [1.45, 2.93, 10.7], [1.0, 6.94, 10.73], [4.53, 12.32, 10.85], [4.27, 0.71, 10.96], [1.28, 13.65, 11.34], [3.96, 10.02, 11.92], [2.75, 4.85, 12.09], [3.74, 7.36, 12.17], [1.52, 3.78, 12.09], [4.14, 11.61, 12.23], [0.16, 4.64, 12.37], [4.21, 0.27, 12.52], [-0.08, 15.01, 12.87], [2.79, 12.22, 12.9], [3.97, 8.76, 12.91], [2.75, 15.26, 12.94], [1.4, 6.82, 13.07], [-0.04, 11.92, 13.23], [1.87, 2.88, 13.38], [4.5, 1.54, 13.47], [5.34, 8.67, 13.81], [2.75, 8.84, 14.01], [4.08, 3.81, 14.21], [1.36, 0.88, 14.36], [4.07, 13.66, 14.64], [1.35, 10.73, 14.8], [2.68, 5.7, 14.99], [0.09, 5.87, 15.2], [0.93, 13.0, 15.53], [3.55, 11.66, 15.62], [0.04, 2.62, 15.77], [4.02, 7.72, 15.94], [2.58, 15.06, 16.06], [1.45, 5.78, 16.09], [2.63, 2.32, 16.1], [-0.01, 15.32, 16.14], [1.21, 14.27, 16.49], [5.3, 9.88, 16.59], [1.28, 2.92, 16.78], [3.94, 10.74, 16.89], [1.74, 7.15, 16.89], [2.71, 9.69, 17.0], [1.45, 4.51, 17.09], [4.11, 0.99, 17.58], [1.22, 13.83, 18.05], [0.89, 2.11, 18.12], [4.54, 7.59, 18.16], [4.11, 11.64, 18.23], [1.32, 8.71, 18.71], [3.98, 5.18, 19.19], [2.71, 0.0, 19.29], [3.69, 2.54, 19.39], [1.39, 14.73, 19.4], [4.15, 6.77, 19.5], [0.03, 15.59, 19.69], [4.12, 11.21, 19.8], [5.34, 10.16, 20.15], [2.79, 7.38, 20.18], [3.97, 3.91, 20.19], [2.75, 10.42, 20.22], [1.4, 1.97, 20.35], [5.38, 7.08, 20.51], [1.78, 13.81, 20.66], [4.4, 12.47, 20.75], [5.34, 3.82, 21.09], [2.75, 3.99, 21.29], [3.98, 14.75, 21.49], [1.26, 11.81, 21.64], [4.07, 8.82, 21.92], [1.35, 5.88, 22.08], [2.68, 0.85, 22.27], [0.09, 1.02, 22.48], [0.93, 8.15, 22.81], [3.55, 6.81, 22.9], [-0.05, 13.55, 23.05], [4.02, 2.88, 23.22], [2.58, 10.21, 23.34], [1.45, 0.94, 23.37], [2.53, 13.25, 23.35], [-0.0, 10.47, 23.32], [1.21, 9.43, 23.76], [5.28, 5.07, 23.87], [1.2, 13.86, 24.06], [3.91, 5.91, 24.19], [1.7, 2.35, 24.07], [2.69, 4.83, 24.18], [1.37, 15.46, 24.36], [4.09, 11.82, 24.98], [1.08, 9.03, 25.31], [0.81, 13.13, 25.43], [4.49, 2.73, 25.45], [3.97, 6.79, 25.55], [1.22, 3.91, 25.92], [4.06, 0.32, 26.38], [2.55, 10.9, 26.5], [3.54, 13.48, 26.54], [1.26, 9.93, 26.69], [4.04, 1.92, 26.76], [0.04, 10.98, 26.87], [3.91, 6.17, 27.1], [5.22, 5.21, 27.2], [2.52, 2.28, 27.21], [3.98, 14.79, 27.36], [2.47, 5.47, 27.26], [1.5, 12.8, 27.6], [5.11, 2.17, 27.94], [1.41, 8.95, 27.94], [4.14, 7.26, 28.26], [0.03, 14.67, 28.03], [2.83, 14.93, 28.5], [1.04, 6.9, 28.5], [1.35, 0.84, 28.6], [2.31, 15.58, 42.85], [3.67, 14.26, 41.83], [3.75, 1.11, 41.82], [5.02, 15.58, 40.59], [2.3, 15.58, 38.48], [5.0, 15.57, 36.25], [3.74, 1.11, 35.13], [3.66, 14.26, 35.09], [2.28, 15.58, 34.0], [-0.09, 15.59, 31.62], [2.37, 5.06, 42.85], [3.73, 3.74, 41.83], [3.72, 6.37, 41.82], [5.08, 5.06, 40.59], [2.37, 5.06, 38.48], [5.07, 5.06, 36.26], [3.72, 6.38, 35.13], [3.74, 3.74, 35.11], [2.35, 5.07, 34.01], [0.05, 5.08, 31.54], [5.1, 2.43, 42.85], [1.04, 1.11, 41.83], [1.02, 3.74, 41.82], [2.38, 2.43, 40.59], [5.09, 2.43, 38.48], [2.39, 2.43, 36.26], [1.02, 3.74, 35.16], [1.04, 1.11, 35.16], [5.11, 2.43, 34.01], [2.07, 2.44, 31.6], [2.34, 10.32, 42.85], [3.7, 9.0, 41.83], [3.69, 11.64, 41.82], [5.05, 10.32, 40.59], [2.34, 10.32, 38.48], [5.03, 10.33, 36.25], [3.68, 11.64, 35.11], [3.7, 9.01, 35.11], [2.3, 10.32, 33.99], [-0.04, 10.27, 31.45], [5.07, 7.69, 42.85], [1.01, 6.37, 41.83], [0.99, 9.0, 41.82], [2.35, 7.69, 40.59], [5.06, 7.69, 38.48], [2.36, 7.7, 36.26], [0.98, 9.01, 35.17], [1.01, 6.37, 35.16], [5.09, 7.69, 34.01], [2.1, 7.74, 31.65], [5.04, 12.95, 42.85], [0.98, 11.63, 41.83], [0.96, 14.27, 41.82], [2.32, 12.95, 40.59], [5.03, 12.95, 38.48], [2.32, 12.95, 36.24], [0.95, 14.26, 35.14], [0.96, 11.64, 35.14], [5.04, 12.93, 33.97], [1.95, 12.87, 31.49]], "relaxed_positions_A": [[4.16, 8.81, 7.55], [4.36, 2.79, 7.76], [2.6, 10.46, 7.77], [-0.06, 10.71, 8.13], [1.25, 2.45, 7.98], [4.0, 0.8, 8.37], [0.51, 7.66, 8.21], [3.93, 12.67, 8.76], [2.92, 4.25, 8.96], [1.4, 10.67, 8.86], [3.04, 7.55, 9.07], [0.16, 4.46, 9.03], [1.49, 3.54, 9.16], [5.3, 14.54, 9.43], [1.48, 7.85, 9.5], [4.06, 15.57, 9.62], [1.75, 12.05, 9.59], [2.79, 14.56, 9.75], [1.4, 9.43, 9.93], [4.2, 5.78, 10.4], [1.45, 2.93, 10.7], [1.0, 6.94, 10.73], [4.53, 12.32, 10.85], [4.27, 0.71, 10.96], [1.28, 13.65, 11.34], [3.96, 10.02, 11.92], [2.75, 4.85, 12.09], [3.74, 7.36, 12.17], [1.52, 3.78, 12.09], [4.14, 11.61, 12.23], [0.16, 4.64, 12.37], [4.21, 0.27, 12.52], [-0.08, 15.01, 12.87], [2.79, 12.22, 12.9], [3.97, 8.76, 12.91], [2.75, 15.26, 12.94], [1.4, 6.82, 13.07], [-0.04, 11.92, 13.23], [1.87, 2.88, 13.38], [4.5, 1.54, 13.47], [5.34, 8.67, 13.81], [2.75, 8.84, 14.01], [4.08, 3.81, 14.21], [1.36, 0.88, 14.36], [4.07, 13.66, 14.64], [1.35, 10.73, 14.8], [2.68, 5.7, 14.99], [0.09, 5.87, 15.2], [0.93, 13.0, 15.53], [3.55, 11.66, 15.62], [0.04, 2.62, 15.77], [4.02, 7.72, 15.94], [2.58, 15.06, 16.06], [1.45, 5.78, 16.09], [2.63, 2.32, 16.1], [-0.01, 15.32, 16.14], [1.21, 14.27, 16.49], [5.3, 9.88, 16.59], [1.28, 2.92, 16.78], [3.94, 10.74, 16.89], [1.74, 7.15, 16.89], [2.71, 9.69, 17.0], [1.45, 4.51, 17.09], [4.11, 0.99, 17.58], [1.22, 13.83, 18.05], [0.89, 2.11, 18.12], [4.54, 7.59, 18.16], [4.11, 11.64, 18.23], [1.32, 8.71, 18.71], [3.98, 5.18, 19.19], [2.71, 0.0, 19.29], [3.69, 2.54, 19.39], [1.39, 14.73, 19.4], [4.15, 6.77, 19.5], [0.03, 15.59, 19.69], [4.12, 11.21, 19.8], [5.34, 10.16, 20.15], [2.79, 7.38, 20.18], [3.97, 3.91, 20.19], [2.75, 10.42, 20.22], [1.4, 1.97, 20.35], [5.38, 7.08, 20.51], [1.78, 13.81, 20.66], [4.4, 12.47, 20.75], [5.34, 3.82, 21.09], [2.75, 3.99, 21.29], [3.98, 14.75, 21.49], [1.26, 11.81, 21.64], [4.07, 8.82, 21.92], [1.35, 5.88, 22.08], [2.68, 0.85, 22.27], [0.09, 1.02, 22.48], [0.93, 8.15, 22.81], [3.55, 6.81, 22.9], [-0.05, 13.55, 23.05], [4.02, 2.88, 23.22], [2.58, 10.21, 23.34], [1.45, 0.95, 23.36], [2.53, 13.27, 23.39], [-0.0, 10.47, 23.4], [1.22, 9.41, 23.77], [5.28, 5.06, 23.92], [1.19, 13.89, 24.06], [3.91, 5.93, 24.19], [1.72, 2.34, 24.11], [2.71, 4.84, 24.23], [1.35, 15.48, 24.38], [4.04, 11.86, 24.88], [1.17, 8.95, 25.33], [0.79, 13.14, 25.43], [4.52, 2.55, 25.49], [3.99, 6.83, 25.55], [1.2, 3.94, 25.87], [3.59, 0.35, 26.78], [2.53, 10.9, 26.51], [3.54, 13.47, 26.63], [1.27, 9.89, 26.66], [4.01, 1.96, 26.88], [0.02, 10.93, 26.79], [3.88, 6.21, 27.08], [5.15, 5.21, 27.24], [2.58, 2.57, 27.36], [3.9, 14.73, 27.55], [2.41, 5.56, 27.22], [1.42, 12.78, 27.54], [5.16, 2.07, 28.0], [1.39, 8.98, 27.98], [4.11, 7.29, 28.26], [0.03, 14.77, 28.01], [2.83, 14.66, 28.79], [1.01, 6.9, 28.47], [1.54, 0.84, 28.49], [2.31, 15.58, 42.97], [3.68, 14.27, 41.95], [3.75, 1.12, 41.94], [5.02, 15.58, 40.71], [2.31, 15.58, 38.6], [5.01, 15.58, 36.33], [3.75, 1.12, 35.22], [3.67, 14.27, 35.19], [2.3, 15.59, 34.07], [-0.1, 15.57, 31.61], [2.37, 5.06, 42.97], [3.74, 3.75, 41.95], [3.72, 6.38, 41.94], [5.08, 5.06, 40.71], [2.37, 5.06, 38.6], [5.07, 5.06, 36.34], [3.72, 6.38, 35.23], [3.74, 3.75, 35.21], [2.35, 5.06, 34.09], [0.07, 5.06, 31.58], [5.1, 2.43, 42.97], [1.04, 1.12, 41.95], [1.02, 3.75, 41.94], [2.39, 2.43, 40.71], [5.1, 2.43, 38.6], [2.4, 2.43, 36.34], [1.02, 3.75, 35.26], [1.04, 1.12, 35.24], [5.11, 2.43, 34.08], [2.07, 2.45, 31.66], [2.34, 10.32, 42.97], [3.71, 9.01, 41.95], [3.69, 11.64, 41.94], [5.05, 10.32, 40.71], [2.34, 10.32, 38.6], [5.04, 10.33, 36.33], [3.69, 11.64, 35.2], [3.7, 9.01, 35.21], [2.32, 10.32, 34.07], [0.03, 10.29, 31.49], [5.07, 7.69, 42.97], [1.01, 6.38, 41.95], [0.99, 9.01, 41.94], [2.36, 7.69, 40.71], [5.07, 7.69, 38.6], [2.36, 7.7, 36.34], [0.99, 9.01, 35.26], [1.0, 6.38, 35.25], [5.08, 7.7, 34.08], [2.11, 7.74, 31.69], [5.04, 12.95, 42.97], [0.98, 11.64, 41.95], [0.96, 14.27, 41.94], [2.33, 12.95, 40.71], [5.04, 12.95, 38.6], [2.33, 12.95, 36.33], [0.96, 14.27, 35.24], [0.97, 11.64, 35.23], [5.06, 12.95, 34.06], [1.91, 12.95, 31.49]], "largest_force_eV_per_A": 0.05}, "notes_on_the_results": {"known_limit": "Against measurements of liquid metals on crystals with a gap, this method's works of separation did worse than predicting no change. They are those of ideal, clean faces, and can be many times the measured ones, above all on diamond, SiC and nitrides. ", "warnings": ["Alone, the slab of La₂Si₂O₇ has states deep in its gap, as a face that isn't fully reconstructed does. Its bare levels, the dipole and the work may therefore be far from a real surface's, and so may the line-up where the crystals hardly bond."]}, "run_times": ["structure search with the learned potential PET-MAD and D3 (192 atoms): 701 s on 16 vCPUs (AMD EPYC).", "r²SCAN+rVV10 potentials and edges of a bulk crystal in our DFT code (44 atoms): 11 s on 16 vCPUs (AMD EPYC).", "HSE06 band edges of a bulk crystal in our DFT code (44 atoms): 19 s on 60 vCPUs (AMD EPYC).", "r²SCAN+rVV10 relaxation of a slab in our DFT code, 3 runs (60 to 192 atoms): 96 to 1,432 s each on 16 vCPUs (Intel Xeon).", "r²SCAN+rVV10 single point of a slab in our DFT code, 3 runs (60 to 192 atoms): 53 to 942 s each on 16 vCPUs (Intel Xeon)."]}